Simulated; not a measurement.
{"material": "amorphous Si₉₅Ta₅ oxynitride with 25% N", "family": "silicate, aluminate and oxynitride glasses", "design": {"Al": 0, "Mg": 0, "Sr": 0, "La": 0, "Y": 0, "Sc": 0, "Ta": 5, "Ti": 0, "nitrogen": 25}, "nominal_atomic_percent": {"Si": 33.93, "Ta": 1.79, "O": 48.21, "N": 16.07}, "method": "One small cell of this glass, which a learned potential quenched from the melt. r²SCAN in the DFT code relaxed the atoms without spin, in a cell whose volume the potential had set, and HSE06 was run on the result. A gap lies between a cell's highest filled and lowest empty levels at Γ, so tail and defect states count. The formation energy is from the elements' crystals and O₂ and N₂ molecules, with no correction. The quench is many orders of magnitude faster than any real melt's, and the glass has no hydrogen or pores, so a deposited film may be denser or lighter. This composition may crystallise, unmix or lose nitrogen when it is really melted.", "check_against_measurements": "None of these values has been checked against measurements.", "atoms_in_the_cell": {"N": 13, "O": 39, "Si": 28, "Ta": 1}, "shows_crystalline_order": false, "formation_energy_ev_per_atom": -2.374, "r2scan_gap_ev": 3.467, "hse06_gap_ev": 4.55, "relaxation": {"converged": true, "steps": 6, "energy_change_ev": -0.1, "largest_force_left_ev_per_angstrom": 0.06}, "structure_from_the_learned_potential": {"cubic_cell_side_angstrom": 10.338, "positions_angstrom": {"N": [[4.745, 8.211, 1.945], [9.741, 9.854, 3.529], [2.374, 4.368, 0.272], [2.426, 3.718, 3.39], [6.422, 6.08, 2.629], [9.601, 2.443, 6.875], [8.12, 0.837, 8.995], [1.522, 2.172, 8.637], [7.227, 9.563, 2.974], [4.74, 0.331, 2.104], [2.101, 9.432, 8.314], [8.212, 7.315, 7.514], [4.846, 5.759, 0.245]], "O": [[8.807, 0.831, 1.257], [2.518, 7.073, 9.967], [5.094, 4.285, 4.304], [10.327, 3.728, 4.64], [7.109, 7.038, 10.036], [3.748, 5.929, 2.85], [1.163, 1.355, 3.837], [7.951, 4.826, 3.949], [10.048, 3.572, 10.013], [3.779, 9.27, 6.382], [4.467, 8.303, 8.744], [6.158, 8.628, 6.601], [8.255, 4.571, 6.425], [8.143, 10.218, 6.481], [9.051, 4.978, 1.624], [8.906, 7.254, 2.734], [8.3, 2.195, 4.543], [6.703, 2.008, 2.428], [1.662, 2.255, 1.136], [6.547, 9.738, 0.293], [3.353, 5.38, 8.207], [3.007, 5.32, 5.494], [2.247, 9.471, 2.969], [1.947, 7.222, 6.827], [1.087, 4.612, 7.27], [7.426, 4.452, 10.082], [9.034, 8.773, 9.881], [8.272, 8.074, 5.037], [1.905, 2.587, 5.945], [5.519, 0.257, 8.202], [4.305, 3.029, 1.72], [5.762, 1.818, 10.297], [10.331, 0.128, 7.637], [1.366, 9.438, 5.433], [0.401, 0.31, 10.137], [6.264, 5.474, 8.078], [2.92, 9.516, 0.42], [6.403, 6.135, 5.585], [9.467, 6.116, 9.586]], "Si": [[6.363, 5.294, 4.198], [0.924, 2.961, 7.206], [8.499, 7.392, 9.228], [1.359, 2.842, 4.417], [1.154, 0.454, 8.72], [7.339, 5.845, 6.901], [9.141, 0.056, 10.189], [3.003, 8.545, 9.472], [4.975, 9.226, 7.483], [6.328, 5.63, 9.699], [6.469, 0.606, 9.492], [8.577, 8.62, 3.552], [9.01, 4.754, 0.027], [8.986, 3.356, 5.529], [8.142, 5.828, 2.627], [1.274, 3.097, 10.096], [2.727, 3.387, 1.705], [7.76, 8.621, 6.45], [2.341, 5.637, 6.947], [3.268, 5.614, 9.832], [3.504, 9.482, 1.936], [8.945, 0.935, 7.452], [1.05, 10.072, 3.948], [3.555, 4.828, 4.052], [5.958, 9.44, 1.822], [4.942, 6.509, 1.862], [5.343, 1.824, 1.553], [2.225, 8.835, 6.673]], "Ta": [[8.221, 0.971, 3.041]]}}, "structure_relaxed_by_dft": {"cubic_cell_side_angstrom": 10.338, "positions_angstrom": {"N": [[4.741, 8.221, 1.927], [9.722, 9.83, 3.556], [2.382, 4.367, 0.258], [2.444, 3.694, 3.384], [6.408, 6.072, 2.656], [9.608, 2.444, 6.846], [8.134, 0.824, 8.99], [1.508, 2.168, 8.637], [7.231, 9.584, 2.966], [4.714, 0.346, 2.053], [2.094, 9.424, 8.305], [8.197, 7.316, 7.528], [4.851, 5.759, 0.245]], "O": [[8.821, 0.816, 1.24], [2.53, 7.074, 9.975], [5.097, 4.278, 4.309], [0.01, 3.767, 4.647], [7.121, 7.013, 10.054], [3.744, 5.918, 2.845], [1.082, 1.373, 3.844], [7.939, 4.821, 3.968], [10.053, 3.566, 10.038], [3.78, 9.298, 6.372], [4.451, 8.33, 8.738], [6.149, 8.631, 6.612], [8.272, 4.577, 6.426], [8.149, 10.222, 6.488], [9.063, 4.973, 1.651], [8.876, 7.254, 2.736], [8.3, 2.204, 4.549], [6.704, 1.959, 2.409], [1.677, 2.258, 1.139], [6.541, 9.749, 0.291], [3.367, 5.384, 8.198], [3.002, 5.303, 5.485], [2.237, 9.51, 2.968], [1.986, 7.224, 6.811], [1.101, 4.612, 7.284], [7.428, 4.435, 10.134], [9.04, 8.757, 9.891], [8.223, 8.063, 5.042], [1.915, 2.58, 5.942], [5.531, 0.269, 8.198], [4.315, 3.054, 1.688], [5.776, 1.839, 10.276], [10.335, 0.137, 7.629], [1.37, 9.453, 5.436], [0.406, 0.295, 10.138], [6.3, 5.437, 8.099], [2.907, 9.524, 0.412], [6.387, 6.116, 5.61], [9.463, 6.093, 9.586]], "Si": [[6.359, 5.288, 4.217], [0.927, 2.96, 7.199], [8.503, 7.377, 9.243], [1.358, 2.851, 4.426], [1.15, 0.438, 8.715], [7.346, 5.839, 6.911], [9.147, 0.038, 10.18], [2.996, 8.549, 9.47], [4.969, 9.248, 7.481], [6.341, 5.61, 9.717], [6.479, 0.613, 9.481], [8.56, 8.614, 3.566], [9.013, 4.746, 0.052], [8.985, 3.379, 5.502], [8.134, 5.819, 2.642], [1.278, 3.091, 10.095], [2.735, 3.395, 1.693], [7.75, 8.632, 6.467], [2.354, 5.636, 6.94], [3.275, 5.617, 9.821], [3.485, 9.489, 1.927], [8.955, 0.941, 7.439], [1.027, 10.079, 3.952], [3.561, 4.814, 4.051], [5.943, 9.467, 1.818], [4.942, 6.515, 1.868], [5.339, 1.834, 1.519], [2.238, 8.842, 6.661]], "Ta": [[8.243, 0.973, 3.021]]}}, "run_times": ["a learned potential's quench at 7 K/ps in LAMMPS, 4 melts to a run, 4 runs (401 to 403 atoms): 3,527 to 4,982 s each on 4 vCPUs (AMD EPYC, Intel Xeon).", "a learned potential's quench of 6 small cells in LAMMPS (81 atoms): 281 s on 4 vCPUs (AMD EPYC).", "r²SCAN relaxation, 6 runs (76 to 84 atoms): 16 to 146 s each on 16 vCPUs (AMD EPYC, Intel Xeon).", "r²SCAN single point, 6 runs (76 to 84 atoms): 5 to 16 s each on 16 vCPUs (AMD EPYC, Intel Xeon).", "HSE06 single point, 6 runs (76 to 84 atoms): 12 to 53 s each on 16 vCPUs (AMD EPYC, Intel Xeon)."]}